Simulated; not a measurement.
{"material": "Pm-3m LuPd(110) on Ama2 Sr₂GeSe₄(010)", "family": "metals on semiconductors and insulators", "design": {"substrate": "Sr2GeSe4", "film": "LuPd", "fit": 1}, "method": "One abrupt interface between two stoichiometric slabs in vacuum, at 0 K, with the film strained to the substrate. Indices are on the axes of each space group's standard setting. Each crystal was relaxed beforehand in r²SCAN+rVV10 in VASP. The learned potential PET-MAD ranked its faces and endings, and with D3 chose the arrangement, and but for magnetic metals and some other magnets set the film's thinning and inner displacements and each slab's far face, which DFT holds as they are. r²SCAN+rVV10 in our DFT code (PAW, 480 eV, dipole correction) relaxed up to 6 Å on each side of the interface, and the same atoms of each slab alone, for up to three pairs of endings. The values are those of the pair with the highest work of separation less the cost of its two cuts, which is the potential's less what the bare slabs gain in DFT. Band edges are those of the unstrained bulk crystals in HSE06, plus any spin–orbit shift from r²SCAN in VASP, lined up by the atoms' potentials in each slab's middle, and followed to the interface along any field there.", "check_against_measurements": {"summary": "The barriers were compared with published measurements on 249 pairs, whatever face was measured and with a pair's two barriers related by its measured gap, and were 0.45 eV off for electrons and 0.53 for holes (root mean square), with the largest misses on wide gaps. Their differences between two substrates under one metal beat predicting none, though for electrons only narrowly without the gaps of over 5 eV, but those between two metals on one substrate didn't: they were 0.44 eV off against 0.38, though 70% of those measured at 0.2 eV or more had the right sign. The works were compared with those of 62 pairs, mostly from liquid drops on ceramics or glass and then raised by 28% (the median by which the solid metals' calculated surface energies exceed their liquids' measured surface tensions), and were 0.76 J/m² too high on average, most of all on nitrides, SiC and diamond, and their differences were worse than predicting none (1.04 against 0.54 J/m²). The dipole is unchecked. Where two metals' barriers were calculated to differ by 0.65 eV or more, the measured difference was typically a third of that, so a ranking of metals is the calculation's, and may not hold in real contacts. The 25 electron barriers that were calculated at 0.6 eV or less, with 1.5 eV or more for holes, were 0.5 eV too low on average. About a fifth of the library was added after this comparison: most of its magnets, ordered alloys and semimetals, every crystal of over 24 atoms, and those with Pr, Nd or a noble gas. Eleven electron barriers with those metals, seven of them Cr's, were then 0.77 eV off, or 0.43 without Cr on BN, which was 2.2 eV too low. Three more were stopped unfinished.", "properties": {"electron barrier": {"bar": "missed, with an error in a change of substrate of 0.63 eV, against a bar of 0.40 and 1.31 for predicting no change", "least_change_taken_as_resolved": "0.65 eV"}, "hole barrier": {"bar": "missed, with an error in a change of substrate of 0.80 eV, against a bar of 0.40 and 1.71 for predicting no change", "least_change_taken_as_resolved": "0.8 eV"}}, "failed": {"a barrier's change between two metals on one substrate": "an error of 0.44 eV, against a bar of 0.40 and 0.38 for predicting no change", "work of separation": "an error in a change of 1.04 J/m², against a bar of 0.45 and 0.54 for predicting no change"}}, "known_limit": "Against measurements of liquid metals on crystals with a gap, this method's works of separation did worse than predicting no change. They are those of ideal, clean faces, and can be many times the measured ones, above all on diamond, SiC and nitrides. Where our DFT code holds a lanthanide's 4f shell in the core, it uses pslibrary's PAW files with an added f projector. That projector was set by agreement with VASP, so a repeat in VASP isn't wholly independent.", "warnings": ["The 4f electrons of Lu are held in the core, as for a trivalent atom, by pslibrary's PAW files with an added f projector that was set by agreement with VASP.", "Nothing tests how far the two crystals would react in time, or whether this interface could be grown. Other faces, endings or oxygen contents can give very different values."], "caution": "Some of these results are doubtful; see the notes after them.", "substrate": {"formula": "Sr2GeSe4", "space_group": "Ama2", "lattice_lengths_A": [10.294, 10.559, 7.439], "face": "(010)", "cells_in_the_ending": 1, "outer_planes_before_relaxing": "Sr, Se₂ at 0.8 Å, SrSe₂ at 2.2 Å, Ge at 2.4 Å (the cut goes through a plane of Sr₂, and leaves it partly filled, with Sr)", "on_the_relaxed_bare_face": "each element's outermost atom lies at a depth of 0.0 Å for Sr, 0.1 Å for Se and 1.7 Å for Ge", "hse06_gap_eV": 2.63, "r2scan_rvv10_gap_without_spin_orbit_coupling_eV": 2.13, "spin_orbit_coupling_included": true, "bare_ionisation_energy_eV": 4.97, "bare_electron_affinity_eV": 2.34}, "film": {"formula": "LuPd", "space_group": "Pm-3m", "lattice_lengths_A": [3.395, 3.395, 3.395], "face": "(110)", "cells_in_the_ending": 1, "outer_planes_before_relaxing": "LuPd, LuPd at 2.4 Å", "on_the_relaxed_bare_face": "each element's outermost atom lies at a depth of 0.0 Å for Lu and 0.2 Å for Pd", "note": "The lattice lengths are the unstrained crystal's, and the bare levels the strained film's.", "bare_work_function_eV": 3.52}, "fit": "9 cells of LuPd(110) on 2 of Sr₂GeSe₄(010), with [2-21] along [100], in 153.2 Å² and 202 atoms; the film is strained by +3.3% and +1.1% in the plane and −2.2% along its normal", "values": {"electron_barrier_eV": 0.43, "hole_barrier_eV": 2.21, "work_of_separation_J_per_m2": 1.61, "shortest_distance_across_A": 2.49, "interface_dipole_eV": 0.75}, "standard_errors": {}, "definitions": {"electron_barrier_eV": "The substrate's conduction edge less the Fermi level.", "hole_barrier_eV": "The Fermi level less the substrate's valence edge.", "work_of_separation_J_per_m2": "The energy to part the interface into two relaxed slabs, with the film still strained.", "shortest_distance_across_A": "The shortest distance between an atom of the substrate and one of the film.", "interface_dipole_eV": "How far joining raises the film's levels against the substrate's, from where a common vacuum level puts them."}, "search": ["the learned potential PET-MAD, with D3's dispersion, relaxed 32 placings, and has a work of separation of 1.67 J/m² for this one", "Sr₂GeSe₄ ends, before relaxing and in one cell of its face, in Sr, Se₂ at 0.8 Å, SrSe₂ at 2.2 Å, Ge at 2.4 Å (the cut goes through a plane of Sr₂, and leaves it partly filled, with Sr)", "LuPd ends, before relaxing and in one cell of its face, in LuPd, LuPd at 2.4 Å"], "other_endings": [], "bonding": "shortest distance across 2.49 Å (Pd–Se, the film's atom first); contacts within 1.17 times their covalent radii and 0.7 Å of both atoms' shortest: Pd–Se 3.3 per nm² at 2.49–2.66 Å, Lu–Se 11.1 per nm² at 2.64–3.43 Å, Lu–Ge 0.7 per nm² at 2.87 Å, Pd–Sr 2.0 per nm² at 3.18–3.52 Å", "structure": {"cell_A": [[0.0, 10.294, 0.0], [-14.878, 0.0, 0.0], [0.0, 0.0, 44.8]], "symbols": "Sr Se Se Sr Se Se Ge Ge Se Se Sr Se Se Sr Sr Se Se Sr Se Se Ge Ge Se Se Sr Se Se Sr Sr Se Se Sr Se Se Ge Ge Se Se Sr Se Se Sr Sr Se Se Sr Se Se Ge Ge Se Se Sr Se Se Sr Sr Se Se Sr Se Se Ge Ge Se Se Sr Se Se Sr Sr Se Se Sr Se Se Ge Ge Se Se Sr Se Se Sr Sr Se Se Sr Se Se Ge Ge Se Se Sr Se Se Sr Sr Se Se Sr Se Se Ge Ge Se Se Sr Se Se Sr Lu Pd Lu Pd Lu Pd Lu Pd Lu Pd Lu Pd Lu Pd Lu Pd Lu Pd Lu Pd Lu Pd Lu Pd Lu Pd Lu Pd Lu Pd Lu Pd Lu Pd Lu Pd Lu Pd Lu Pd Lu Pd Lu Pd Lu Pd Lu Pd Lu Pd Lu Pd Lu Pd Lu Pd Lu Pd Lu Pd Lu Pd Lu Pd Lu Pd Lu Pd Lu Pd Lu Pd Lu Pd Lu Pd Lu Pd Lu Pd Lu Pd Lu Pd Lu Pd Lu Pd Lu Pd", "substrate_atoms": 112, "positions_from_the_learned_potential_A": [[-7.15, 0.1, 6.84], [-1.46, 2.56, 6.96], [-6.25, 7.54, 6.92], [-3.54, 7.48, 8.36], [-4.73, 0.74, 8.51], [-4.51, 4.49, 8.46], [-3.17, 2.56, 8.55], [-7.25, 7.57, 9.08], [-1.24, 9.45, 9.18], [-1.17, 5.71, 9.33], [-6.98, 3.07, 9.49], [-2.2, 2.41, 10.72], [-5.52, 7.65, 10.72], [-3.79, 10.26, 11.49], [-3.55, 5.06, 11.53], [-5.46, 2.57, 12.23], [-2.32, 7.72, 12.29], [-7.03, 7.72, 13.51], [-1.06, 0.63, 13.79], [-1.06, 4.52, 13.79], [-7.16, 2.57, 13.87], [-3.44, 7.72, 14.39], [-4.78, 9.67, 14.47], [-4.78, 5.77, 14.47], [-3.31, 2.57, 14.75], [-6.04, 2.57, 15.97], [-1.74, 7.72, 16.03], [-7.44, 0.0, 16.77], [-7.44, 5.15, 16.77], [-1.74, 2.57, 17.51], [-6.04, 7.72, 17.57], [-3.31, 7.72, 18.79], [-4.78, 0.63, 19.07], [-4.78, 4.52, 19.07], [-3.44, 2.57, 19.15], [-7.16, 7.72, 19.67], [-1.06, 9.67, 19.75], [-1.06, 5.77, 19.75], [-7.03, 2.57, 20.03], [-2.32, 2.57, 21.25], [-5.46, 7.72, 21.31], [-3.28, 10.19, 22.0], [-3.96, 5.0, 22.05], [-5.95, 2.07, 22.85], [-2.47, 7.42, 23.6], [-7.36, 9.68, 22.88], [-2.21, 1.77, 24.44], [-14.02, 4.23, 23.05], [-8.09, 3.01, 23.97], [-3.77, 7.13, 25.71], [-5.8, 8.88, 25.53], [-4.69, 4.91, 25.19], [-4.86, 1.47, 25.65], [-7.4, 3.14, 26.57], [-1.8, 9.32, 26.82], [-7.53, 6.26, 25.31], [-14.59, 0.1, 6.84], [-8.9, 2.56, 6.96], [-13.69, 7.54, 6.92], [-10.97, 7.48, 8.36], [-12.17, 0.74, 8.51], [-11.95, 4.49, 8.46], [-10.61, 2.56, 8.55], [-14.69, 7.57, 9.08], [-8.68, 9.45, 9.18], [-8.61, 5.71, 9.33], [-14.42, 3.07, 9.49], [-9.64, 2.41, 10.72], [-12.96, 7.65, 10.72], [-11.23, 10.26, 11.49], [-10.99, 5.06, 11.53], [-12.9, 2.57, 12.23], [-9.76, 7.72, 12.29], [-14.47, 7.72, 13.51], [-8.5, 0.63, 13.79], [-8.5, 4.52, 13.79], [-14.6, 2.57, 13.87], [-10.88, 7.72, 14.39], [-12.22, 9.67, 14.47], [-12.22, 5.77, 14.47], [-10.75, 2.57, 14.75], [-13.48, 2.57, 15.97], [-9.18, 7.72, 16.03], [-14.88, 0.0, 16.77], [-14.88, 5.15, 16.77], [-9.18, 2.57, 17.51], [-13.48, 7.72, 17.57], [-10.75, 7.72, 18.79], [-12.22, 0.63, 19.07], [-12.22, 4.52, 19.07], [-10.88, 2.57, 19.15], [-14.6, 7.72, 19.67], [-8.5, 9.67, 19.75], [-8.5, 5.77, 19.75], [-14.47, 2.57, 20.03], [-9.76, 2.57, 21.25], [-12.9, 7.72, 21.31], [-11.03, 10.16, 21.89], [-11.29, 5.19, 21.92], [-13.85, 0.56, 22.43], [-9.38, 7.42, 23.05], [-14.63, 8.93, 24.6], [-9.46, 1.08, 24.44], [-10.49, 5.31, 25.96], [-14.61, 2.07, 24.18], [-10.91, 7.66, 24.97], [-12.58, 10.24, 26.63], [-13.94, 6.59, 26.31], [-11.98, 2.67, 25.36], [-14.72, 3.05, 26.95], [-9.26, 8.61, 26.64], [-1.33, 4.9, 25.15], [-3.81, 8.3, 37.96], [-4.64, 0.85, 37.72], [-2.98, 0.29, 35.55], [-5.46, 8.87, 35.68], [-3.81, 8.3, 33.25], [-4.63, 0.87, 33.25], [-3.09, 0.33, 30.97], [-5.51, 8.92, 30.73], [-3.84, 8.32, 28.33], [-4.67, 1.03, 28.74], [-7.12, 9.44, 37.96], [-7.95, 2.0, 37.72], [-6.29, 1.44, 35.55], [-8.77, 10.01, 35.68], [-7.11, 9.45, 33.25], [-7.94, 2.01, 33.25], [-6.3, 1.49, 30.85], [-8.69, 10.01, 30.7], [-7.04, 9.39, 28.19], [-7.98, 1.82, 28.69], [-5.47, 3.72, 37.96], [-6.29, 6.57, 37.72], [-4.63, 6.01, 35.55], [-7.12, 4.29, 35.68], [-5.46, 3.73, 33.25], [-6.29, 6.59, 33.25], [-4.62, 6.05, 30.89], [-7.06, 4.29, 30.74], [-5.31, 4.08, 28.2], [-6.4, 6.62, 28.77], [-10.42, 0.29, 37.96], [-11.25, 3.14, 37.72], [-9.59, 2.58, 35.55], [-12.08, 0.86, 35.68], [-10.42, 0.3, 33.25], [-11.25, 3.16, 33.25], [-9.56, 2.54, 30.93], [-11.97, 0.84, 30.92], [-10.4, 0.24, 28.33], [-11.23, 3.11, 28.87], [-8.77, 4.86, 37.96], [-9.6, 7.72, 37.72], [-7.94, 7.15, 35.55], [-10.42, 5.44, 35.68], [-8.77, 4.87, 33.25], [-9.59, 7.73, 33.25], [-7.92, 7.16, 30.96], [-10.38, 5.45, 30.8], [-8.85, 4.75, 28.4], [-9.63, 7.53, 28.88], [-13.73, 1.43, 37.96], [-14.56, 4.29, 37.72], [-12.9, 3.72, 35.55], [-0.51, 2.01, 35.68], [-13.73, 1.44, 33.25], [-14.55, 4.3, 33.25], [-12.88, 3.78, 30.99], [-0.61, 2.0, 30.92], [-13.66, 1.38, 28.68], [-14.53, 4.55, 28.93], [-12.08, 6.01, 37.96], [-12.9, 8.86, 37.72], [-11.25, 8.3, 35.55], [-13.73, 6.58, 35.68], [-12.07, 6.02, 33.25], [-12.9, 8.88, 33.25], [-11.22, 8.28, 30.98], [-13.69, 6.61, 30.79], [-12.08, 5.98, 28.29], [-12.88, 8.78, 28.89], [-2.16, 2.58, 37.96], [-2.99, 5.43, 37.72], [-1.33, 4.87, 35.55], [-3.81, 3.15, 35.68], [-2.16, 2.58, 33.25], [-2.98, 5.44, 33.25], [-1.34, 4.92, 30.99], [-3.83, 3.24, 30.78], [-2.13, 2.59, 28.45], [-2.81, 5.5, 28.74], [-0.51, 7.15, 37.96], [-1.33, 10.0, 37.72], [-14.55, 9.44, 35.55], [-2.16, 7.72, 35.68], [-0.5, 7.16, 33.25], [-1.33, 10.02, 33.25], [-14.52, 9.42, 31.05], [-2.21, 7.79, 30.86], [-0.53, 7.34, 28.44], [-1.25, 10.27, 29.02]], "relaxed_positions_A": [[-7.15, 0.1, 6.84], [-1.46, 2.56, 6.96], [-6.25, 7.54, 6.92], [-3.54, 7.48, 8.36], [-4.73, 0.74, 8.51], [-4.51, 4.49, 8.46], [-3.17, 2.56, 8.55], [-7.25, 7.57, 9.08], [-1.24, 9.45, 9.18], [-1.17, 5.71, 9.33], [-6.98, 3.07, 9.49], [-2.2, 2.41, 10.72], [-5.52, 7.65, 10.72], [-3.79, 10.26, 11.49], [-3.55, 5.06, 11.53], [-5.46, 2.57, 12.23], [-2.32, 7.72, 12.29], [-7.03, 7.72, 13.51], [-1.06, 0.63, 13.79], [-1.06, 4.52, 13.79], [-7.16, 2.57, 13.87], [-3.44, 7.72, 14.39], [-4.78, 9.67, 14.47], [-4.78, 5.77, 14.47], [-3.31, 2.57, 14.75], [-6.04, 2.57, 15.97], [-1.74, 7.72, 16.03], [-7.44, 0.0, 16.77], [-7.44, 5.15, 16.77], [-1.74, 2.57, 17.51], [-6.04, 7.72, 17.57], [-3.31, 7.72, 18.79], [-4.78, 0.63, 19.07], [-4.78, 4.52, 19.07], [-3.44, 2.57, 19.15], [-7.16, 7.72, 19.67], [-1.06, 9.67, 19.75], [-1.06, 5.77, 19.75], [-7.03, 2.57, 20.03], [-2.32, 2.57, 21.25], [-5.46, 7.72, 21.31], [-3.12, 10.14, 22.13], [-4.07, 4.95, 22.13], [-6.01, 2.14, 22.88], [-2.39, 7.35, 23.6], [-7.43, 9.76, 23.04], [-2.13, 1.86, 24.4], [-13.84, 4.03, 23.05], [-8.1, 3.17, 24.04], [-3.7, 7.12, 25.76], [-5.69, 8.95, 25.54], [-4.66, 4.88, 25.24], [-4.78, 1.56, 25.67], [-7.38, 3.14, 26.6], [-1.71, 9.23, 26.82], [-7.43, 6.36, 25.44], [-14.59, 0.1, 6.84], [-8.9, 2.56, 6.96], [-13.69, 7.54, 6.92], [-10.97, 7.48, 8.36], [-12.17, 0.74, 8.51], [-11.95, 4.49, 8.46], [-10.61, 2.56, 8.55], [-14.69, 7.57, 9.08], [-8.68, 9.45, 9.18], [-8.61, 5.71, 9.33], [-14.42, 3.07, 9.49], [-9.64, 2.41, 10.72], [-12.96, 7.65, 10.72], [-11.23, 10.26, 11.49], [-10.99, 5.06, 11.53], [-12.9, 2.57, 12.23], [-9.76, 7.72, 12.29], [-14.47, 7.72, 13.51], [-8.5, 0.63, 13.79], [-8.5, 4.52, 13.79], [-14.6, 2.57, 13.87], [-10.88, 7.72, 14.39], [-12.22, 9.67, 14.47], [-12.22, 5.77, 14.47], [-10.75, 2.57, 14.75], [-13.48, 2.57, 15.97], [-9.18, 7.72, 16.03], [-14.88, 0.0, 16.77], [-14.88, 5.15, 16.77], [-9.18, 2.57, 17.51], [-13.48, 7.72, 17.57], [-10.75, 7.72, 18.79], [-12.22, 0.63, 19.07], [-12.22, 4.52, 19.07], [-10.88, 2.57, 19.15], [-14.6, 7.72, 19.67], [-8.5, 9.67, 19.75], [-8.5, 5.77, 19.75], [-14.47, 2.57, 20.03], [-9.76, 2.57, 21.25], [-12.9, 7.72, 21.31], [-11.22, 10.26, 22.0], [-11.22, 5.19, 21.96], [-14.22, 0.38, 22.36], [-9.43, 7.51, 23.07], [-14.46, 8.75, 24.65], [-9.6, 1.3, 24.45], [-10.32, 5.44, 26.06], [-14.51, 1.86, 24.18], [-10.88, 7.76, 25.1], [-12.56, 10.29, 26.67], [-13.88, 6.34, 26.33], [-12.1, 2.98, 25.69], [-14.92, 3.0, 27.03], [-9.17, 8.86, 26.61], [-1.29, 4.79, 25.0], [-3.8, 8.27, 37.95], [-4.62, 0.83, 37.71], [-2.97, 0.27, 35.55], [-5.45, 8.85, 35.68], [-3.79, 8.28, 33.25], [-4.62, 0.85, 33.25], [-3.06, 0.29, 30.96], [-5.48, 8.93, 30.78], [-3.8, 8.35, 28.35], [-4.63, 1.02, 28.8], [-7.1, 9.42, 37.95], [-7.93, 1.98, 37.71], [-6.27, 1.41, 35.55], [-8.76, 9.99, 35.68], [-7.1, 9.43, 33.25], [-7.93, 1.99, 33.25], [-6.29, 1.49, 30.86], [-8.65, 10.05, 30.73], [-7.0, 9.42, 28.26], [-7.97, 1.81, 28.72], [-5.45, 3.7, 37.95], [-6.28, 6.55, 37.71], [-4.62, 5.99, 35.55], [-7.1, 4.27, 35.68], [-5.45, 3.71, 33.25], [-6.27, 6.57, 33.25], [-4.6, 6.08, 30.88], [-7.04, 4.3, 30.8], [-5.31, 4.08, 28.25], [-6.36, 6.66, 28.78], [-10.41, 0.27, 37.95], [-11.24, 3.12, 37.71], [-9.58, 2.56, 35.55], [-12.06, 0.84, 35.68], [-10.41, 0.28, 33.25], [-11.23, 3.14, 33.25], [-9.55, 2.53, 30.94], [-11.96, 0.84, 30.95], [-10.39, 0.32, 28.38], [-11.24, 3.16, 28.92], [-8.76, 4.84, 37.95], [-9.58, 7.7, 37.71], [-7.93, 7.13, 35.55], [-10.41, 5.42, 35.68], [-8.75, 4.85, 33.25], [-9.58, 7.71, 33.25], [-7.9, 7.16, 30.93], [-10.35, 5.49, 30.83], [-8.79, 4.75, 28.48], [-9.52, 7.54, 28.8], [-13.72, 1.41, 37.95], [-14.54, 4.26, 37.71], [-12.89, 3.7, 35.55], [-0.49, 1.98, 35.68], [-13.71, 1.42, 33.25], [-14.54, 4.28, 33.25], [-12.87, 3.78, 30.98], [-0.58, 1.96, 30.99], [-13.69, 1.39, 28.71], [-14.38, 4.62, 28.86], [-12.06, 5.99, 37.95], [-12.89, 8.84, 37.71], [-11.23, 8.28, 35.55], [-13.72, 6.56, 35.68], [-12.06, 6.0, 33.25], [-12.89, 8.86, 33.25], [-11.17, 8.29, 30.92], [-13.65, 6.63, 30.79], [-11.99, 6.06, 28.38], [-12.88, 8.8, 28.86], [-2.14, 2.56, 37.95], [-2.97, 5.41, 37.71], [-1.31, 4.85, 35.55], [-3.8, 3.13, 35.68], [-2.14, 2.56, 33.25], [-2.97, 5.42, 33.25], [-1.28, 4.91, 30.94], [-3.84, 3.26, 30.87], [-2.21, 2.61, 28.6], [-2.85, 5.52, 28.79], [-0.49, 7.13, 37.95], [-1.32, 9.98, 37.71], [-14.54, 9.42, 35.55], [-2.14, 7.7, 35.68], [-0.49, 7.14, 33.25], [-1.31, 10.0, 33.25], [-14.52, 9.4, 31.02], [-2.18, 7.79, 30.89], [-0.47, 7.3, 28.43], [-1.25, 10.31, 29.01]], "largest_force_eV_per_A": 0.05}, "notes_on_the_results": {"warnings": ["Sr₂GeSe₄'s bare levels, and so the dipole, are those of its partly filled plane, and may be far from a real surface's. So may the line-up, where the crystals hardly bond.", "The joined cell has rearranged, moving an atom of Sr in Sr₂GeSe₄ by 2.7 Å, and another search could end elsewhere.", "The crystals have begun to react or mix, and the values include that. These atoms have lost at least half of their shortest bonds to their own crystal, and are bonded to the other: 2 Se of Sr₂GeSe₄ (from Ge to Pd) and 1 Se of Sr₂GeSe₄ (from Ge to Lu)."]}, "run_times": ["structure search with the learned potential PET-MAD and D3 (202 atoms): 314 s on 16 vCPUs (Intel Xeon).", "r²SCAN+rVV10 potentials and edges of a bulk crystal in our DFT code (14 atoms): 10 s on 16 vCPUs (AMD EPYC).", "HSE06 band edges of a bulk crystal in our DFT code (14 atoms): 34 s on 16 vCPUs (AMD EPYC).", "r²SCAN+rVV10 relaxation of a slab in our DFT code (202 atoms): 12,247 s on 60 vCPUs (Intel Xeon).", "r²SCAN+rVV10 single point of a slab in our DFT code (202 atoms): 4,850 s on 60 vCPUs (Intel Xeon).", "r²SCAN+rVV10 relaxation of a slab in our DFT code (112 atoms): 225 s on 16 vCPUs (Intel Xeon).", "r²SCAN+rVV10 single point of a slab in our DFT code (112 atoms): 154 s on 16 vCPUs (AMD EPYC).", "r²SCAN+rVV10 relaxation of a slab in our DFT code (90 atoms): 415 s on 16 vCPUs (AMD EPYC).", "r²SCAN+rVV10 single point of a slab in our DFT code (90 atoms): 608 s on 16 vCPUs (Intel Xeon)."]}